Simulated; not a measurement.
{"formula": "Ta2O2(SO4)3", "space_group": "Pna2_1", "property": "orbital make-up of the electronic states", "method": {"name": "r²SCAN, with Löwdin's projections of the states", "program": "our DFT code", "known_error": "In our tests on 61 crystals, our DFT code and VASP agreed within 0.05 eV on a centre and 1 point on a share nine times in ten, but another choice of orbitals often changes a share by 10 to 60% of itself, and typically moves a centre by 0.1 eV, or by 0.3 for an early metal's d and 0.7 for a metal's p."}, "notes": ["Our DFT code projects the states on free atoms' orbitals, made orthogonal by Löwdin's method, and our own script averages over energy, so counts and shares are approximate.", "A shell's centre is the mean energy of the middle 80% of its filled states, over all its element's atoms, and its marks are the means around their 10% and 90% points. Its count includes its share of the bonds, so a formally empty shell has one too.", "What a shell has below the lowest energy that is counted, as in the 2s bands of N, O and F, is left out, so its count can be short.", "Energies are from the valence-band top, and states are counted down to −12 eV. A shell may have gaps between its marks, so its centre is a mean and needn't be a level. Weight in a distant band can pull a mark far out, and the centre too.", "The shares of the highest filled and the lowest empty state are means over any states that are degenerate with them. Those within 0.3 eV can differ, since a flatter band nearby can outweigh that state.", "The rest of the states lies in shells that aren't named, such as most elements' outer s, or in no orbital, as between the atoms. Most metals' empty p shells aren't projected on, so their neighbours' counts and shares take in part of that weight.", "These states are calculated without spin–orbit coupling, which would split Ta 5d.", "The remaining notes are on the crystal's structure and ground state.", "In a wide-gap oxide of Ti, V, Nb, Ta, Mo or W, the gap in r²SCAN is typically 0 to 15% below the measured edge of absorption, by our tests."], "values": {"filled_shells": {"Ta 5d": {"electrons_per_atom": 2.5, "centre_eV": -3.38, "lower_mark_eV": -8.6, "upper_mark_eV": -0.9}, "S 3p": {"electrons_per_atom": 1.2, "centre_eV": -6.45, "lower_mark_eV": -8.2, "upper_mark_eV": -2.8}, "O 2p": {"electrons_per_atom": 4.8, "centre_eV": -2.84, "lower_mark_eV": -7.4, "upper_mark_eV": -0.4}}, "shares_within_0.3_eV_of_the_valence_band_top_percent": {"O 2p": 97, "Ta 5d": 2, "the rest": 1}, "shares_within_0.3_eV_of_the_conduction_band_bottom_percent": {"Ta 5d": 76, "O 2p": 14, "S 3p": 4, "the rest": 6}, "shares_of_the_highest_filled_state_percent": {"O 2p": 98, "Ta 5d": 1, "the rest": 1}, "shares_of_the_lowest_empty_state_percent": {"Ta 5d": 77, "O 2p": 13, "S 3p": 5, "the rest": 6}}, "structure": {"cell": {"a": 9.911, "b": 11.848, "c": 8.634}, "sites": [["Ta", "4a", 0.0642, 0.1243, 0], ["Ta", "4a", 0.1193, 0.6202, 0.0496], ["S", "4a", 0.0539, 0.1397, 0.4344], ["S", "4a", 0.1673, 0.497, 0.6573], ["S", "4a", 0.2408, 0.3556, 0.1109], ["O", "4a", 0.007, 0.0381, 0.5191], ["O", "4a", 0.0394, 0.7664, 0.9705], ["O", "4a", 0.0532, 0.4624, 0.5474], ["O", "4a", 0.057, 0.1182, 0.2702], ["O", "4a", 0.0697, 0.1303, 0.8033], ["O", "4a", 0.113, 0.5752, 0.7722], ["O", "4a", 0.1224, 0.6486, 0.2424], ["O", "4a", 0.1282, 0.8212, 0.5386], ["O", "4a", 0.1354, 0.2814, 0.0412], ["O", "4a", 0.1875, 0.1733, 0.4938], ["O", "4a", 0.2124, 0.4696, 0.0463], ["O", "4a", 0.237, 0.4006, 0.7143], ["O", "4a", 0.2418, 0.3525, 0.2752], ["O", "4a", 0.2458, 0.0642, 0.0452]], "relaxed_in": "r²SCAN", "starting_structure": "a guess, made by putting other elements into another crystal's structure, and relaxing or resizing it with learned potentials"}, "ground_state": {"method": "r²SCAN", "program": "our DFT code", "energy_above_hull_meV_per_atom": 0, "magnetic_order": "none"}, "run_times": {"this_property": ["Our DFT code, r²SCAN single point with density of states (76 atoms, 3×3×3 k-mesh, 210-point k-mesh for the density of states): 16 min on 16 vCPUs (Intel Xeon)."]}}